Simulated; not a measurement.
{"material": "amorphous As₄₇S₄₁.₃Se₁₁.₇", "family": "chalcogenide glasses", "design": {"Ge": 0, "As": 47, "Sb": 0, "Si": 0, "Ga": 0, "chalcogens": {"S": 78, "Se": 22}}, "nominal_atomic_percent": {"As": 47, "S": 41.34, "Se": 11.66}, "method": "One small cell of this glass, which a learned potential quenched from the melt. r²SCAN-D3 in the DFT code relaxed the atoms without spin, in a cell whose volume the potential had set, and HSE06 was run on the result. A gap lies between a cell's highest filled and lowest empty levels at Γ. The gap without tail states leaves about four orbitals per hundred atoms out of each band. The formation energy is from the elements' crystals, with no correction. The quench is many orders of magnitude faster than any real melt's, and the glass has no hydrogen or pores, so a deposited film may be denser or lighter. This composition may crystallise or unmix when it is really melted. In tests r²SCAN-D3 lowered the potential's resting cells by 20 to 75 meV/atom, so the potential's structures are approximate.", "check_against_measurements": "None of these values has been checked against measurements.", "atoms_in_the_cell": {"As": 38, "S": 33, "Se": 9}, "shows_crystalline_order": false, "formation_energy_ev_per_atom": -0.05, "r2scan_gap_ev": 1.554, "r2scan_gap_without_tail_states_ev": 1.983, "hse06_gap_ev": 2.066, "hse06_gap_without_tail_states_ev": 2.527, "relaxation": {"converged": true, "steps": 20, "energy_change_ev": -3.095, "largest_force_left_ev_per_angstrom": 0.05}, "structure_from_the_learned_potential": {"cubic_cell_side_angstrom": 13.093, "positions_angstrom": {"As": [[9.879, 8.715, 1.721], [6.759, 12.178, 8.665], [3.139, 6.289, 8.746], [9.851, 1.18, 0.263], [0.115, 4.299, 9.488], [11.382, 0.19, 3.293], [10.839, 6.49, 10.742], [1.338, 10.113, 6.489], [0.115, 10.507, 4.314], [4.262, 2.714, 5.555], [4.415, 12.552, 7.794], [3.695, 12.26, 2.378], [12.718, 7.149, 7.505], [8.618, 6.192, 5.428], [3.536, 5.154, 5.423], [11.038, 8.995, 7.107], [8.423, 8.452, 12.769], [7.341, 3.252, 1.187], [10.449, 11.842, 0.117], [3.723, 12.652, 11.433], [2.834, 12.754, 4.701], [2.509, 4.416, 11.677], [2.195, 5.04, 1.987], [4.173, 10.059, 8.274], [1.45, 12.267, 12.528], [4.571, 4.917, 10.306], [6.789, 8.878, 6.24], [10.955, 4.307, 1.222], [11.026, 0.196, 9.73], [12.848, 7.008, 0.494], [12.197, 2.566, 3.5], [10.384, 4.406, 7.616], [6.355, 7.43, 3.197], [9.865, 12.335, 6.525], [8.705, 11.789, 11.436], [3.788, 9.548, 0.349], [5.023, 2.98, 2.137], [6.006, 1.919, 11.184]], "S": [[10.141, 11.195, 9.818], [4.471, 5.206, 2.069], [7.633, 11.834, 6.61], [6.254, 10.023, 9.227], [11.557, 4.351, 11.051], [10.148, 3.459, 3.159], [1.675, 12.926, 1.591], [1.639, 5.075, 4.2], [3.406, 10.037, 2.544], [2.403, 4.682, 7.379], [5.079, 2.962, 9.355], [6.031, 2.865, 4.145], [9.237, 1.005, 11.07], [1.681, 10.046, 12.636], [12.768, 12.652, 4.979], [11.806, 6.149, 2.293], [4.092, 1.597, 12.375], [6.52, 6.607, 6.168], [7.312, 9.31, 4.046], [4.918, 12.642, 5.589], [1.787, 7.248, 1.519], [7.697, 1.011, 0.989], [1.428, 6.1, 10.431], [6.745, 3.827, 12.155], [11.847, 9.095, 0.69], [12.773, 2.922, 1.323], [1.292, 7.874, 6.166], [8.62, 4.072, 6.208], [8.068, 5.938, 3.213], [10.009, 1.037, 7.896], [1.455, 2.811, 10.483], [4.539, 9.175, 6.211], [2.633, 1.868, 4.194]], "Se": [[11.864, 5.489, 6.001], [11.146, 9.362, 4.737], [5.2, 11.455, 12.884], [12.642, 10.525, 8.026], [6.368, 7.807, 0.761], [9.069, 6.202, 12.338], [9.055, 10.992, 1.849], [9.397, 0.532, 4.568], [9.413, 6.31, 8.772]]}}, "structure_relaxed_by_dft": {"cubic_cell_side_angstrom": 13.093, "positions_angstrom": {"As": [[9.999, 8.784, 1.933], [7.187, 12.09, 8.663], [2.807, 6.182, 8.64], [9.752, 1.272, 0.199], [12.383, 3.31, 9.525], [11.768, 0.002, 3.4], [10.72, 6.386, 10.624], [1.368, 9.693, 6.596], [0.238, 10.382, 4.522], [4.456, 2.721, 5.681], [4.866, 12.717, 7.755], [3.937, 12.443, 2.424], [12.531, 6.907, 7.364], [8.454, 6.203, 5.275], [3.354, 5.003, 5.518], [10.972, 8.863, 7.227], [8.735, 8.669, 12.908], [7.232, 3.16, 1.046], [10.605, 12.01, 0.072], [3.429, 12.974, 11.403], [3.266, 12.566, 4.865], [2.003, 4.488, 11.553], [2.167, 5.051, 1.986], [4.358, 10.272, 8.301], [1.369, 12.622, 12.775], [4.191, 5.145, 10.457], [6.812, 8.904, 6.191], [10.934, 4.178, 1.284], [11.44, 0.92, 9.704], [12.854, 6.998, 0.726], [12.307, 2.437, 3.485], [10.038, 4.391, 7.564], [6.337, 7.614, 3.017], [10.286, 12.282, 6.699], [8.91, 11.825, 11.327], [3.628, 9.718, 0.207], [4.931, 2.954, 2.14], [5.79, 2.112, 10.986]], "S": [[9.957, 10.838, 9.772], [4.444, 5.197, 1.985], [8.054, 11.811, 6.633], [6.434, 10.001, 9.183], [11.094, 4.201, 11.174], [10.158, 3.141, 3.163], [1.86, 0.131, 1.775], [1.582, 4.68, 4.149], [3.611, 10.221, 2.443], [2.198, 4.393, 7.381], [4.894, 3.35, 9.332], [6.058, 2.881, 4.063], [9.46, 1.198, 10.927], [1.605, 10.399, 12.558], [0.015, 12.575, 5.124], [11.802, 5.974, 2.44], [3.994, 1.841, 12.372], [6.347, 6.686, 5.966], [7.336, 9.401, 4.005], [5.391, 12.659, 5.569], [1.799, 7.311, 1.762], [7.571, 0.927, 0.713], [1.176, 6.17, 10.25], [6.761, 3.848, 12.054], [12.027, 9.12, 0.966], [12.737, 2.76, 1.25], [1.0, 7.568, 5.882], [8.387, 4.074, 6.073], [7.987, 6.027, 3.024], [10.376, 1.234, 7.768], [1.153, 2.592, 10.59], [4.57, 9.31, 6.26], [2.704, 1.694, 4.753]], "Se": [[11.572, 5.292, 5.9], [11.131, 9.519, 4.934], [5.003, 11.513, 12.477], [12.775, 10.072, 8.229], [6.541, 8.224, 0.674], [9.039, 6.344, 12.331], [9.27, 11.114, 1.849], [9.734, 0.371, 4.673], [9.113, 6.256, 8.772]]}}, "run_times": ["a learned potential's quench at 0.5 K/ps in LAMMPS, 4 melts to a run, 4 runs (399 to 401 atoms): 5,208 to 6,816 s each on 4 vCPUs (AMD EPYC).", "a learned potential's quench of 6 small cells in LAMMPS (80 atoms): 192 s on 4 vCPUs (AMD EPYC).", "r²SCAN-D3 relaxation, 6 runs (80 to 82 atoms): 123 to 288 s each on 16 vCPUs (AMD EPYC, Intel Xeon).", "r²SCAN-D3 single point, 6 runs (80 to 82 atoms): 14 to 22 s each on 16 vCPUs (Intel Xeon).", "HSE06 single point, 6 runs (80 to 82 atoms): 34 to 55 s each on 16 vCPUs (Intel Xeon)."]}